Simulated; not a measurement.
{"material": "I23 Bi₁₂GeO₂₀(110) on Pm-3m RbGeI₃(110)", "family": "junctions of semiconductors and insulators", "design": {"substrate": "RbGeI3", "film": "Bi12GeO20", "fit": 1}, "method": "One abrupt interface between two stoichiometric slabs in vacuum, at 0 K, with the film strained to the substrate. Indices are on the axes of each space group's standard setting. Each crystal was relaxed beforehand in r²SCAN+rVV10 in VASP. The learned potential PET-MAD ranked its faces and endings, and with D3 chose the arrangement, and but for magnetic metals and some other magnets set the film's thinning and inner displacements and each slab's far face, which DFT holds as they are. r²SCAN+rVV10 in our DFT code (PAW, 480 eV, dipole correction) relaxed up to 6 Å on each side of the interface, and the same atoms of each slab alone, for up to three pairs of endings. The values are those of the pair with the highest work of separation less the cost of its two cuts, which is the potential's less what the bare slabs gain in DFT. Band edges are those of the unstrained bulk crystals in HSE06, plus any spin–orbit shift, lined up by the atoms' potentials in each slab's middle, and followed to the interface along any field there. The spin–orbit shifts of Bi₁₂GeO₂₀ are HSE06's own, on that build. They're how far the whole zone's edges move, against the mean potential, when the coupling is turned on. The spin–orbit shifts of RbGeI₃ are from r²SCAN in VASP.", "check_against_measurements": {"summary": "The valence offsets were compared with published measurements on 103 pairs, whatever face was measured, and the conduction offsets on 40, many of them derived from measured gaps. They were 0.91 and 0.93 eV off (root mean square). Half of the valence offsets were within 0.38 eV, but 19 missed by over 1 eV, and the worst by 3.9 eV. Sorted afterwards, those with a face that is said to be made neutral by a partly filled plane, or with a warning of a field, did no better than predicting no change, and those with a gap of over 6 eV were about 1.2 eV off. The work and the dipole are unchecked. About a fifth of the library was added after this comparison: most of its magnets, ordered alloys and semimetals, every crystal of over 24 atoms, and those with Pr, Nd or a noble gas.", "properties": {"valence offset": {"bar": "missed, with a mean error in a change of 0.92 eV, against a bar of 0.35 and 1.76 for predicting no change", "least_change_taken_as_resolved": "0.95 eV"}, "conduction offset": {"bar": "missed, with a mean error in a change of 0.70 eV, against a bar of 0.35 and 1.42 for predicting no change", "least_change_taken_as_resolved": "0.95 eV"}}}, "warnings": ["Only those faces of Bi₁₂GeO₂₀ that have small cells were tried, so it may have one of lower energy.", "Nothing tests how far the two crystals would react in time, or whether this interface could be grown. Other faces, endings or oxygen contents can give very different values."], "caution": "Some of these results are doubtful; see the notes after them.", "substrate": {"formula": "RbGeI3", "space_group": "Pm-3m", "lattice_lengths_A": [5.826, 5.826, 5.826], "face": "(110)", "cells_in_the_ending": 1, "outer_planes_before_relaxing": "I, RbGeI at 2.1 Å (the cut goes through a plane of I₂, and leaves it partly filled, with I)", "on_the_relaxed_bare_face": "each element's outermost atom lies at a depth of 0.0 Å for I, 1.4 Å for Ge and 2.1 Å for Rb", "hse06_gap_eV": 0.36, "r2scan_rvv10_gap_without_spin_orbit_coupling_eV": 0.33, "spin_orbit_coupling_included": true, "bare_ionisation_energy_eV": 4.8, "bare_electron_affinity_eV": 4.44}, "film": {"formula": "Bi12GeO20", "space_group": "I23", "lattice_lengths_A": [10.113, 10.113, 10.113], "face": "(110)", "cells_in_the_ending": 1, "outer_planes_before_relaxing": "Bi, O₄ at 0.9 Å, Bi₂ at 1.3 Å, O₂ at 1.8 Å (the cut goes through a plane of Bi₂, and leaves it partly filled, with Bi)", "on_the_relaxed_bare_face": "each element's outermost atom lies at a depth of 0.0 Å for Bi, 0.3 Å for O and 3.3 Å for Ge", "note": "The lattice lengths are the unstrained crystal's, and the bare levels the strained film's.", "hse06_gap_eV": 3.22, "r2scan_rvv10_gap_without_spin_orbit_coupling_eV": 2.82, "spin_orbit_coupling_included": true, "bare_ionisation_energy_eV": 6.22, "bare_electron_affinity_eV": 3.0}, "fit": "2 cells of Bi₁₂GeO₂₀(110) on 3 of RbGeI₃(110), with [001] along [1-11], in 144.0 Å² and 288 atoms; the film is strained by −0.2% and −0.2% in the plane and +0.4% along its normal", "values": {"valence_offset_eV": -2.1, "conduction_offset_eV": 0.76, "work_of_separation_J_per_m2": 0.27, "shortest_distance_across_A": 2.78, "interface_dipole_eV": -0.68, "alignment": "straddling (type I), with the lower conduction edge in RbGeI₃ and the higher valence edge in RbGeI₃"}, "standard_errors": {}, "definitions": {"valence_offset_eV": "The film's valence edge less the substrate's.", "conduction_offset_eV": "The film's conduction edge less the substrate's.", "work_of_separation_J_per_m2": "The energy to part the interface into two relaxed slabs, with the film still strained.", "shortest_distance_across_A": "The shortest distance between an atom of the substrate and one of the film.", "interface_dipole_eV": "How far joining raises the film's levels against the substrate's, from where a common vacuum level puts them."}, "search": ["the learned potential PET-MAD, with D3's dispersion, relaxed 32 placings, and has a work of separation of 0.26 J/m² for this one", "RbGeI₃ ends, before relaxing and in one cell of its face, in I, RbGeI at 2.1 Å (the cut goes through a plane of I₂, and leaves it partly filled, with I)", "Bi₁₂GeO₂₀ ends, before relaxing and in one cell of its face, in Bi, O₄ at 0.9 Å, Bi₂ at 1.3 Å, O₂ at 1.8 Å (the cut goes through a plane of Bi₂, and leaves it partly filled, with Bi)", "Bi₁₂GeO₂₀ is chiral, and the search may have laid it in either hand"], "other_endings": [], "bonding": "shortest distance across 2.78 Å (O–Rb, the film's atom first); contacts within 1.17 times their covalent radii and 0.7 Å of both atoms' shortest: O–Rb 2.1 per nm² at 2.78–2.90 Å", "structure": {"cell_A": [[5.826, 8.239, 0.0], [-11.652, 8.239, 0.0], [0.0, 0.0, 60.48]], "symbols": "I Rb Ge I I I Rb Ge I I I Rb Ge I I I Rb Ge I I I Rb Ge I I I Rb Ge I I I Rb Ge I I I Rb Ge I I I Rb Ge I I I Rb Ge I I I Rb Ge I I I Rb Ge I I I Rb Ge I I I Rb Ge I I I Rb Ge I I I Rb Ge I I I Rb Ge I I I Rb Ge I I Bi O O O O Bi Bi O O O Bi Bi Bi O Ge O O O O O Bi Bi Bi O O O Bi Bi O O O O Bi Bi O O O O Bi Bi O O O Bi Bi Bi O Ge O O O O O Bi Bi Bi O O O Bi Bi O O O O Bi Bi O O O O Bi Bi O O O Bi Bi Bi O Ge O O O O O Bi Bi Bi O O O Bi Bi O O O O Bi Bi O O O O Bi Bi O O O Bi Bi Bi O Ge O O O O O Bi Bi Bi O O O Bi Bi O O O O Bi Bi O O O O Bi Bi O O O Bi Bi Bi O Ge O O O O O Bi Bi Bi O O O Bi Bi O O O O Bi Bi O O O O Bi Bi O O O Bi Bi Bi O Ge O O O O O Bi Bi Bi O O O Bi Bi O O O O Bi", "substrate_atoms": 90, "positions_from_the_learned_potential_A": [[-2.89, 11.13, 6.88], [-5.82, 12.3, 8.96], [-2.86, 8.81, 8.29], [-5.86, 8.32, 8.33], [-2.92, 14.2, 10.44], [-2.91, 9.95, 10.82], [-5.83, 8.24, 12.67], [-2.91, 12.36, 12.67], [-5.83, 12.36, 12.67], [-2.91, 10.3, 14.73], [-2.91, 14.42, 14.73], [-5.83, 12.36, 16.79], [-2.91, 8.24, 16.79], [-5.83, 8.24, 16.79], [-2.91, 14.42, 18.85], [-2.91, 10.3, 18.85], [-5.83, 8.24, 20.91], [-2.91, 12.36, 20.91], [-5.83, 12.36, 20.91], [-2.91, 10.3, 22.97], [-2.91, 14.42, 22.97], [-5.83, 12.36, 25.03], [-2.91, 8.24, 25.03], [-5.83, 8.24, 25.03], [-2.94, 14.05, 26.97], [-3.02, 10.02, 27.26], [-5.96, 8.34, 28.71], [-3.18, 12.83, 29.43], [-5.83, 12.24, 29.6], [-8.8, 6.9, 30.87], [-8.72, 11.13, 6.88], [0.01, 4.06, 8.96], [-8.69, 8.81, 8.29], [-0.03, 0.08, 8.33], [2.91, 5.96, 10.44], [-8.73, 9.95, 10.82], [0.0, 0.0, 12.67], [-8.74, 12.36, 12.67], [0.0, 4.12, 12.67], [-8.74, 10.3, 14.73], [2.91, 6.18, 14.73], [-0.0, 4.12, 16.79], [-8.74, 8.24, 16.79], [0.0, 0.0, 16.79], [2.91, 6.18, 18.85], [-8.74, 10.3, 18.85], [0.0, 0.0, 20.91], [2.91, 4.12, 20.91], [-0.0, 4.12, 20.91], [-8.74, 10.3, 22.97], [2.91, 6.18, 22.97], [-0.0, 4.12, 25.03], [-8.74, 8.24, 25.03], [0.0, 0.0, 25.03], [3.07, 5.77, 26.69], [-8.73, 10.19, 27.22], [0.31, 1.11, 29.53], [2.8, 4.85, 29.2], [0.03, 4.94, 29.14], [3.18, 7.33, 30.37], [-2.89, 2.89, 6.88], [0.01, 12.3, 8.96], [2.96, 8.81, 8.29], [-0.03, 8.32, 8.33], [-2.92, 5.96, 10.44], [2.92, 9.95, 10.82], [-0.0, 8.24, 12.67], [-2.91, 4.12, 12.67], [0.0, 12.36, 12.67], [2.91, 10.3, 14.73], [-2.91, 6.18, 14.73], [0.0, 12.36, 16.79], [2.91, 8.24, 16.79], [-0.0, 8.24, 16.79], [-2.91, 6.18, 18.85], [2.91, 10.3, 18.85], [-0.0, 8.24, 20.91], [-2.91, 4.12, 20.91], [0.0, 12.36, 20.91], [2.91, 10.3, 22.97], [-2.91, 6.18, 22.97], [0.0, 12.36, 25.03], [2.91, 8.24, 25.03], [-0.0, 8.24, 25.03], [-3.28, 5.85, 27.01], [-2.56, 1.93, 27.23], [-0.44, 8.33, 30.8], [-3.2, 4.25, 29.23], [0.03, 11.67, 29.07], [-3.79, 6.47, 31.02], [0.82, 11.14, 53.6], [-1.05, 9.85, 53.3], [-0.57, 12.53, 53.0], [-6.58, 7.63, 52.89], [-3.69, 11.52, 52.74], [0.02, 8.07, 52.46], [-1.88, 5.09, 52.39], [-3.59, 3.93, 52.24], [1.0, 9.87, 51.81], [-3.27, 6.99, 51.64], [-1.92, 11.25, 51.76], [-5.76, 6.18, 51.65], [3.21, 9.76, 51.29], [-7.83, 5.56, 51.11], [-2.7, 7.89, 50.26], [-0.39, 1.3, 50.21], [-9.64, 8.0, 50.37], [-1.59, 4.77, 50.29], [-6.06, 7.94, 50.19], [-3.22, 2.36, 49.41], [-2.76, 14.0, 49.19], [-3.44, 4.53, 49.1], [0.15, 9.95, 48.88], [-3.15, 7.1, 48.75], [-2.06, 12.03, 48.58], [-6.23, 5.89, 48.35], [-5.65, 7.88, 48.07], [-3.42, 10.62, 47.84], [0.98, 8.41, 47.71], [-2.06, 4.45, 47.52], [0.86, 11.47, 47.48], [-1.52, 9.56, 47.44], [-10.48, 7.47, 46.7], [-6.34, 4.53, 46.61], [-4.45, 5.44, 45.88], [5.31, 8.33, 45.84], [-3.25, 11.48, 45.79], [-6.35, 7.42, 45.6], [-2.8, 4.01, 45.48], [1.18, 9.24, 45.25], [-0.52, 8.06, 44.94], [-1.92, 5.76, 44.76], [-0.34, 11.23, 44.52], [-4.65, 7.11, 44.43], [-2.73, 10.22, 44.22], [-2.73, 13.99, 44.11], [-1.93, 1.38, 43.92], [0.24, 12.06, 43.07], [-6.14, 5.5, 43.06], [-3.82, 3.86, 43.08], [1.38, 8.85, 43.07], [-3.16, 12.06, 43.06], [-9.1, 6.45, 42.21], [3.05, 9.9, 42.03], [-0.5, 8.65, 41.92], [-2.79, 5.79, 41.71], [-0.35, 11.23, 41.62], [-4.98, 7.92, 41.38], [-3.28, 10.01, 41.2], [-2.73, 12.0, 40.89], [-6.33, 6.5, 40.66], [-1.94, 4.29, 40.53], [0.86, 8.57, 40.34], [-4.97, 15.59, 40.3], [-4.44, 5.44, 40.25], [-4.66, 3.35, 39.52], [-0.51, 0.42, 39.43], [-1.53, 9.56, 38.7], [-0.52, 12.45, 38.66], [-6.16, 7.36, 38.61], [-3.44, 11.54, 38.42], [0.11, 8.13, 38.3], [-1.73, 5.12, 38.07], [-3.44, 3.94, 37.78], [0.97, 9.89, 37.57], [-3.26, 7.22, 37.38], [-1.71, 11.26, 37.26], [-5.61, 6.09, 37.04], [3.08, 9.89, 36.93], [-7.74, 5.6, 36.73], [-2.67, 7.93, 35.88], [-0.32, 1.34, 35.88], [-0.91, 7.89, 35.91], [-4.48, 13.0, 35.9], [2.66, 7.93, 35.91], [2.51, 10.57, 35.04], [-2.84, 14.16, 34.85], [-3.3, 4.53, 34.47], [0.28, 9.87, 34.38], [-3.32, 7.1, 34.5], [-2.01, 12.06, 34.34], [-6.17, 5.81, 34.01], [-5.57, 7.78, 33.78], [-3.34, 10.56, 33.63], [1.07, 8.31, 33.3], [-1.73, 4.22, 33.13], [0.99, 11.52, 33.11], [-1.38, 10.21, 32.68], [-0.76, 12.44, 32.5], [-7.92, 11.14, 53.6], [-9.79, 9.85, 53.3], [2.34, 4.29, 53.0], [2.16, 7.63, 52.89], [-0.77, 3.28, 52.74], [-8.72, 8.07, 52.46], [-4.79, 13.33, 52.39], [-6.5, 12.17, 52.24], [-7.74, 9.87, 51.81], [-6.18, 15.23, 51.64], [0.99, 3.01, 51.76], [2.98, 6.18, 51.65], [-5.53, 9.76, 51.29], [0.91, 5.56, 51.11], [-5.61, 16.13, 50.26], [-3.3, 9.54, 50.21], [-0.9, 8.0, 50.37], [-4.5, 13.0, 50.29], [2.68, 7.94, 50.19], [-6.14, 10.6, 49.41], [0.16, 5.76, 49.19], [-6.35, 12.77, 49.1], [-8.59, 9.95, 48.88], [-6.07, 15.34, 48.75], [0.85, 3.79, 48.58], [2.51, 5.89, 48.35], [3.09, 7.88, 48.07], [-0.51, 2.38, 47.84], [-7.76, 8.41, 47.71], [-4.97, 12.69, 47.52], [-7.88, 11.47, 47.48], [-10.26, 9.56, 47.44], [-1.75, 7.47, 46.7], [2.4, 4.53, 46.61], [-7.36, 13.68, 45.88], [-3.43, 8.33, 45.84], [-0.34, 3.24, 45.79], [2.39, 7.42, 45.6], [-5.72, 12.25, 45.48], [-7.56, 9.24, 45.25], [-9.26, 8.06, 44.94], [-4.83, 14.0, 44.76], [-9.08, 11.23, 44.52], [4.09, 7.11, 44.43], [0.18, 1.98, 44.22], [0.19, 5.75, 44.11], [-4.85, 9.62, 43.92], [-8.5, 12.06, 43.07], [2.6, 5.5, 43.06], [-6.73, 12.1, 43.08], [-7.36, 8.85, 43.07], [-0.25, 3.82, 43.06], [-0.36, 6.45, 42.21], [-5.69, 9.9, 42.03], [-9.24, 8.65, 41.92], [-5.7, 14.03, 41.71], [-9.08, 11.23, 41.62], [3.76, 7.92, 41.38], [-0.36, 1.77, 41.2], [0.18, 3.76, 40.89], [2.41, 6.5, 40.66], [-4.85, 12.53, 40.53], [-7.88, 8.57, 40.34], [-2.05, 7.35, 40.3], [-7.35, 13.68, 40.25], [-7.57, 11.59, 39.52], [-3.43, 8.65, 39.43], [-10.27, 9.56, 38.7], [2.4, 4.21, 38.66], [2.58, 7.36, 38.61], [-0.52, 3.3, 38.42], [-8.63, 8.13, 38.3], [-4.65, 13.36, 38.07], [-6.32, 12.14, 37.79], [-7.73, 9.85, 37.51], [-6.19, 15.37, 37.42], [1.16, 2.99, 37.24], [3.1, 6.07, 37.04], [-5.62, 9.9, 36.99], [0.97, 5.55, 36.76], [-5.6, 16.14, 35.94], [-3.19, 9.65, 35.76], [-9.66, 7.87, 35.99], [-1.52, 4.72, 35.92], [-5.93, 7.95, 35.9], [-6.24, 10.57, 35.08], [0.07, 5.85, 34.88], [-6.11, 12.81, 34.4], [-8.32, 9.91, 34.64], [-6.2, 15.24, 34.55], [0.86, 3.73, 34.27], [2.52, 5.79, 34.05], [3.13, 7.75, 33.8], [-0.64, 2.42, 33.49], [-7.68, 8.27, 33.64], [-4.5, 12.4, 33.17], [-7.98, 11.32, 33.06], [0.76, 2.44, 31.93], [2.03, 4.15, 32.43]], "relaxed_positions_A": [[-2.89, 11.13, 6.88], [-5.82, 12.3, 8.96], [-2.86, 8.81, 8.29], [-5.86, 8.32, 8.33], [-2.92, 14.2, 10.44], [-2.91, 9.95, 10.82], [-5.83, 8.24, 12.67], [-2.91, 12.36, 12.67], [-5.83, 12.36, 12.67], [-2.91, 10.3, 14.73], [-2.91, 14.42, 14.73], [-5.83, 12.36, 16.79], [-2.91, 8.24, 16.79], [-5.83, 8.24, 16.79], [-2.91, 14.42, 18.85], [-2.91, 10.3, 18.85], [-5.83, 8.24, 20.91], [-2.91, 12.36, 20.91], [-5.83, 12.36, 20.91], [-2.91, 10.3, 22.97], [-2.91, 14.42, 22.97], [-5.83, 12.36, 25.03], [-2.91, 8.24, 25.03], [-5.83, 8.24, 25.03], [-2.93, 14.06, 26.98], [-3.02, 10.02, 27.24], [-5.97, 8.3, 28.7], [-3.17, 12.83, 29.44], [-5.82, 12.27, 29.57], [-8.83, 6.89, 30.89], [-8.72, 11.13, 6.88], [0.01, 4.06, 8.96], [-8.69, 8.81, 8.29], [-0.03, 0.08, 8.33], [2.91, 5.96, 10.44], [-8.73, 9.95, 10.82], [0.0, 0.0, 12.67], [-8.74, 12.36, 12.67], [0.0, 4.12, 12.67], [-8.74, 10.3, 14.73], [2.91, 6.18, 14.73], [0.0, 4.12, 16.79], [-8.74, 8.24, 16.79], [0.0, 0.0, 16.79], [2.91, 6.18, 18.85], [-8.74, 10.3, 18.85], [0.0, 0.0, 20.91], [2.91, 4.12, 20.91], [0.0, 4.12, 20.91], [-8.74, 10.3, 22.97], [2.91, 6.18, 22.97], [0.0, 4.12, 25.03], [-8.74, 8.24, 25.03], [0.0, 0.0, 25.03], [3.08, 5.78, 26.71], [-8.72, 10.18, 27.21], [0.32, 1.11, 29.53], [2.79, 4.86, 29.21], [0.02, 4.97, 29.12], [3.19, 7.32, 30.37], [-2.89, 2.89, 6.88], [0.01, 12.3, 8.96], [2.96, 8.81, 8.29], [-0.03, 8.32, 8.33], [-2.92, 5.96, 10.44], [2.92, 9.95, 10.82], [0.0, 8.24, 12.67], [-2.91, 4.12, 12.67], [0.0, 12.36, 12.67], [2.91, 10.3, 14.73], [-2.91, 6.18, 14.73], [0.0, 12.36, 16.79], [2.91, 8.24, 16.79], [0.0, 8.24, 16.79], [-2.91, 6.18, 18.85], [2.91, 10.3, 18.85], [0.0, 8.24, 20.91], [-2.91, 4.12, 20.91], [0.0, 12.36, 20.91], [2.91, 10.3, 22.97], [-2.91, 6.18, 22.97], [0.0, 12.36, 25.03], [2.91, 8.24, 25.03], [0.0, 8.24, 25.03], [-3.28, 5.85, 27.02], [-2.57, 1.92, 27.2], [-0.43, 8.32, 30.82], [-3.21, 4.26, 29.24], [0.03, 11.67, 29.06], [-3.8, 6.44, 31.02], [0.82, 11.13, 53.59], [-1.05, 9.84, 53.29], [-0.57, 12.53, 52.98], [-6.58, 7.62, 52.87], [-3.69, 11.52, 52.73], [0.02, 8.06, 52.45], [-1.88, 5.09, 52.38], [-3.59, 3.93, 52.23], [1.0, 9.87, 51.8], [-3.27, 6.99, 51.62], [-1.92, 11.25, 51.75], [-5.76, 6.18, 51.64], [3.21, 9.76, 51.27], [-7.83, 5.56, 51.1], [-2.7, 7.89, 50.25], [-0.39, 1.3, 50.2], [-9.64, 8.0, 50.36], [-1.59, 4.76, 50.27], [-6.06, 7.94, 50.18], [-3.22, 2.36, 49.4], [-2.76, 14.0, 49.18], [-3.44, 4.53, 49.09], [0.15, 9.95, 48.86], [-3.15, 7.1, 48.74], [-2.06, 12.03, 48.57], [-6.23, 5.89, 48.34], [-5.65, 7.88, 48.05], [-3.42, 10.62, 47.82], [0.98, 8.41, 47.7], [-2.06, 4.45, 47.51], [0.86, 11.47, 47.47], [-1.52, 9.55, 47.42], [-10.48, 7.47, 46.69], [-6.34, 4.53, 46.6], [-4.44, 5.44, 45.87], [5.31, 8.33, 45.82], [-3.25, 11.48, 45.78], [-6.35, 7.41, 45.59], [-2.8, 4.01, 45.46], [1.18, 9.23, 45.23], [-0.52, 8.06, 44.92], [-1.92, 5.76, 44.75], [-0.34, 11.23, 44.51], [-4.65, 7.11, 44.41], [-2.73, 10.22, 44.2], [-2.72, 13.99, 44.09], [-1.93, 1.38, 43.91], [0.24, 12.06, 43.05], [-6.13, 5.49, 43.04], [-3.82, 3.86, 43.06], [1.38, 8.85, 43.06], [-3.16, 12.06, 43.05], [-9.09, 6.45, 42.2], [3.05, 9.9, 42.02], [-0.5, 8.64, 41.9], [-2.79, 5.79, 41.69], [-0.34, 11.23, 41.6], [-4.98, 7.92, 41.36], [-3.28, 10.01, 41.19], [-2.73, 12.0, 40.87], [-6.33, 6.5, 40.64], [-1.94, 4.29, 40.52], [0.86, 8.57, 40.33], [-4.97, 15.59, 40.28], [-4.44, 5.43, 40.24], [-4.66, 3.35, 39.51], [-0.51, 0.41, 39.42], [-1.53, 9.56, 38.69], [-0.52, 12.45, 38.64], [-6.16, 7.36, 38.6], [-3.44, 11.53, 38.41], [0.11, 8.13, 38.28], [-1.73, 5.12, 38.05], [-3.43, 3.94, 37.77], [0.97, 9.89, 37.56], [-3.26, 7.21, 37.37], [-1.71, 11.26, 37.25], [-5.62, 6.08, 37.04], [3.07, 9.89, 36.92], [-7.75, 5.59, 36.72], [-2.67, 7.92, 35.87], [-0.32, 1.34, 35.88], [-0.91, 7.9, 35.89], [-4.49, 13.0, 35.89], [2.66, 7.93, 35.9], [2.51, 10.56, 35.03], [-2.84, 14.17, 34.84], [-3.29, 4.52, 34.46], [0.27, 9.87, 34.38], [-3.33, 7.09, 34.49], [-2.01, 12.05, 34.34], [-6.17, 5.82, 34.0], [-5.58, 7.78, 33.78], [-3.34, 10.56, 33.63], [1.05, 8.3, 33.31], [-1.71, 4.22, 33.14], [0.98, 11.53, 33.1], [-1.38, 10.19, 32.68], [-0.78, 12.44, 32.51], [-7.92, 11.13, 53.59], [-9.79, 9.84, 53.29], [2.34, 4.29, 52.98], [2.16, 7.62, 52.87], [-0.77, 3.28, 52.73], [-8.72, 8.06, 52.45], [-4.79, 13.33, 52.38], [-6.5, 12.17, 52.23], [-7.74, 9.87, 51.8], [-6.18, 15.23, 51.62], [1.0, 3.01, 51.75], [2.98, 6.18, 51.64], [-5.53, 9.76, 51.27], [0.91, 5.56, 51.1], [-5.61, 16.12, 50.25], [-3.3, 9.54, 50.2], [-0.9, 8.0, 50.36], [-4.5, 13.0, 50.27], [2.68, 7.94, 50.18], [-6.13, 10.6, 49.4], [0.16, 5.76, 49.18], [-6.35, 12.77, 49.09], [-8.59, 9.95, 48.86], [-6.07, 15.34, 48.74], [0.85, 3.79, 48.57], [2.51, 5.89, 48.34], [3.09, 7.88, 48.05], [-0.5, 2.38, 47.82], [-7.76, 8.41, 47.7], [-4.97, 12.69, 47.51], [-7.88, 11.47, 47.47], [-10.26, 9.55, 47.42], [-1.74, 7.47, 46.69], [2.4, 4.53, 46.6], [-7.36, 13.68, 45.87], [-3.43, 8.33, 45.82], [-0.34, 3.24, 45.78], [2.39, 7.41, 45.59], [-5.72, 12.25, 45.46], [-7.56, 9.23, 45.23], [-9.26, 8.06, 44.92], [-4.83, 14.0, 44.75], [-9.08, 11.23, 44.51], [4.09, 7.11, 44.41], [0.19, 1.98, 44.2], [0.19, 5.75, 44.09], [-4.85, 9.62, 43.91], [-8.5, 12.06, 43.05], [2.6, 5.49, 43.04], [-6.73, 12.1, 43.06], [-7.36, 8.85, 43.06], [-0.25, 3.82, 43.05], [-0.36, 6.45, 42.2], [-5.69, 9.9, 42.02], [-9.24, 8.64, 41.9], [-5.7, 14.03, 41.69], [-9.08, 11.23, 41.6], [3.76, 7.92, 41.36], [-0.36, 1.77, 41.19], [0.18, 3.76, 40.87], [2.41, 6.5, 40.64], [-4.85, 12.53, 40.52], [-7.88, 8.57, 40.33], [-2.05, 7.35, 40.28], [-7.35, 13.67, 40.24], [-7.57, 11.59, 39.51], [-3.43, 8.65, 39.42], [-10.27, 9.56, 38.69], [2.4, 4.21, 38.64], [2.58, 7.36, 38.6], [-0.52, 3.3, 38.41], [-8.63, 8.13, 38.28], [-4.64, 13.35, 38.05], [-6.32, 12.14, 37.78], [-7.73, 9.85, 37.49], [-6.19, 15.36, 37.41], [1.15, 2.99, 37.23], [3.1, 6.06, 37.04], [-5.62, 9.9, 36.98], [0.97, 5.54, 36.74], [-5.6, 16.13, 35.93], [-3.2, 9.65, 35.76], [-9.66, 7.87, 35.98], [-1.53, 4.72, 35.9], [-5.92, 7.95, 35.89], [-6.24, 10.57, 35.07], [0.07, 5.85, 34.87], [-6.09, 12.82, 34.39], [-8.33, 9.92, 34.64], [-6.21, 15.23, 34.54], [0.87, 3.73, 34.27], [2.51, 5.79, 34.04], [3.12, 7.75, 33.79], [-0.63, 2.41, 33.49], [-7.69, 8.27, 33.66], [-4.48, 12.41, 33.18], [-7.99, 11.3, 33.04], [0.77, 2.43, 31.93], [2.04, 4.15, 32.42]], "largest_force_eV_per_A": 0.029}, "notes_on_the_results": {"warnings": ["RbGeI₃'s bare levels, and so the dipole, are those of its partly filled plane, and may be far from a real surface's. So may the line-up, where the crystals hardly bond.", "Bi₁₂GeO₂₀'s bare levels, and so the dipole, are those of its partly filled plane, and may be far from a real surface's. So may the line-up, where the crystals hardly bond.", "The joined cell has rearranged, moving an atom of Rb in RbGeI₃ by 1.7 Å and an atom of O in Bi₁₂GeO₂₀ by 1.7 Å, and another search could end elsewhere.", "The comparison with measurements had no search of the whole zone, and took every spin–orbit shift from r²SCAN, so it doesn't test how the edges of Bi₁₂GeO₂₀ are found here."]}, "run_times": ["structure search with the learned potential PET-MAD and D3 (288 atoms): 865 s on 16 vCPUs (Intel Xeon).", "r²SCAN+rVV10 potentials and edges of a bulk crystal in our DFT code, 2 runs (5 to 33 atoms): 10 to 12 s each on 16 vCPUs (AMD EPYC, Intel Xeon).", "HSE06 band edges of a bulk crystal in our DFT code (5 atoms): 18 s on 16 vCPUs (AMD EPYC).", "HSE06 band edges of a bulk crystal in our DFT code (33 atoms): 19 s on 60 vCPUs (AMD EPYC).", "r²SCAN+rVV10 relaxation of a slab in our DFT code (288 atoms): 396 s on 60 vCPUs (Intel Xeon).", "r²SCAN+rVV10 single point of a slab in our DFT code (288 atoms): 241 s on 60 vCPUs (Intel Xeon).", "r²SCAN+rVV10 relaxation of a slab in our DFT code, 2 runs (90 to 198 atoms): 182 to 331 s each on 16 vCPUs (AMD EPYC, Intel Xeon).", "r²SCAN+rVV10 single point of a slab in our DFT code, 2 runs (90 to 198 atoms): 62 to 180 s each on 16 vCPUs (AMD EPYC).", "HSE06 band edges of RbGeI₃, at listed points and over the zone, in our DFT code (5 atoms): 13 s on 16 vCPUs (Intel Xeon).", "HSE06 band edges of Bi₁₂GeO₂₀, at listed points and over the zone, in our DFT code (33 atoms): 41 s on 16 vCPUs (AMD EPYC).", "HSE06 band edges of Bi₁₂GeO₂₀ over the zone, without and with spin–orbit coupling, each started from r²SCAN, in our DFT code (33 atoms): 782 s on 16 vCPUs (Intel Xeon)."]}